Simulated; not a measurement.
{"film": "amorphous In–Ga–Zn oxide (In:Ga:Zn = 2:3:1)", "defect": "an oxygen vacancy", "series": "Oxygen vacancies in amorphous In–Ga–Zn oxide (In:Ga:Zn = 2:3:1), from site to site", "method": "Plane-wave PAW DFT in our DFT code, at the one k-point (¼, ¼, ¼) and at the film's own fixed lattice. r²SCAN found the structures, with the middle of a smooth cutoff at 330 eV in the searches and then at 540 eV. HSE06, DD-PBE0 and HISS are single points at those structures, at 510 eV. DD-PBE0 has 1/ε∞ = 0.282 of exact exchange, by the film's calculated ε∞, and HISS is a double range-separated hybrid. An even number of electrons was relaxed without spin, and then tested for a lower magnetic state in r²SCAN, but in the hybrids only at saddles with a narrow gap. \"HSE06, relaxed\" is no single point, but has each structure converged again in HSE06. At each charge DFT relaxed starting structures about the site, and for a full shell that stayed there a learned potential proposed more. The lowest form at the site was taken, which needn't be the lowest in the cell. Where hops were searched, it then settled, step by step, into any lower minimum that it reaches with its electrons kept, either over less than 0.2 eV or, if that minimum is no hop away, by a way no higher than its lowest hop. Values are for the settled form unless they say otherwise. A vacancy lies at that O site of the perfect film which is left over when all O are matched to those by the least movement, so it can move while trapped electrons stay on some of the same metals. An ionised one often settles at another site, and its main level then includes that move. Annealing, which wasn't done, would let an ionised one find lower sites and the glass close up further about it, and so raise its levels. A hop moves an O or H by over 1.5 Å to another site, or changes what an H is bonded to. It keeps any trapped electrons at every minimum and saddle on its way, and in r²SCAN has a barrier back of at least 0.15 eV. Its barrier is r²SCAN's highest saddle over the start, with no zero-point energy or correction for images. Where it has several, those within 0.1 eV of that one were tested too, and some lower ones, as where its prefactor is large. Its rate adds the waiting time over any of them that lengthens the wait by a quarter or more in some method. An untested one may still be the slowest. A rate is along that one way, and counts no time in any minimum but the start. A hop's end may fall further. A single hop may be undone, so these aren't the activation energies of diffusion. Climbing-image nudged elastic bands (NEBs) ran towards the likeliest neighbouring minima. A saddle was sought at each hump, and any that converged was relaxed down both sides, until saddles, or NEBs with no hump, joined the two ends, or a few rounds had run. The lowest hops found are given, with each sort of end in turn. Rates are from harmonic transition-state theory with quantum modes and no thermal expansion, times Skodje and Truhlar's tunnelling factor for a parabolic barrier. A prefactor is one saddle's rate divided by exp(−barrier/kT), so it includes the zero-point energy, which the barrier leaves out. Every method's rate has r²SCAN's prefactor, in which any other mode within 15 cm⁻¹ of zero counts as 15. The modes are the whole cell's, at the lower cutoff. Structures and charges are r²SCAN's. In, Ga and Zn count as bonded to O within 2.65, 2.35 and 2.5 Å, and to H within 2.45, 2.2 and 2.25. A bond to O is broken or made if it passes that by 0.15 Å on both sides. Coordinates are in Å from the O, the vacant site, the H or the middle of two H.", "film's_making": "The film is modelled by 8 cubic, periodic and stoichiometric cells of 174 atoms, with no surface and no hydrogen of their own. A learned potential cooled each from a melt, at 10 K/ps from 1,900 to 700 K, at no pressure. r²SCAN relaxed the cells to zero pressure, though a cube keeps a shear stress of about 1 GPa, and aged them: it put a vacancy (neutral, and +2) or a proton at each O, or a hydride beside each metal atom, relaxed, undid that and relaxed again, and kept any form that was over 0.04 eV lower with no O–O or metal–metal bond. A wider search can still find lower ones. A sputtered or ALD film isn't made so, and its structure may differ.", "known_errors": "At 34 sites r²SCAN's search was repeated with twice the effort and another seed. Of their 50 lowest barriers, 37 stayed within 0.05 eV. The rest moved by a median of 24%, and three several-fold, mostly as the defect began in another form. At the full cutoff and with opposite finite differences, 12 hops' r²SCAN prefactors moved by 0.08 of a decade (root mean square; 20%), but the harmonic approximation itself wasn't tested. Converged again in cells eight times as large, in r²SCAN at the lower cutoff, 61 barriers moved by 0.10 eV (root mean square; 12% of their mean), and most where the defect rearranges the film widely. Nine more had saddles whose filled level lay over r²SCAN's conduction edge or within 0.3 eV of it, and at least four of those ionised. Even with their electrons kept at the defect, the nine fell by 25% on average (17% in HSE06 at those structures), and two by over 75%. At the same structures, 31 r²SCAN barriers differed in VASP by 0.05 eV (root mean square; 6%). Against the RPA at the same structures, 36 barriers of defects with H were on average 12% lower in r²SCAN, and 7 to 8% in HSE06 and DD-PBE0, while HISS's scattered by 12%. For 24 of bare vacancies, the root mean square difference was 5% in HSE06 and DD-PBE0, 10% in r²SCAN and 14% in HISS. ", "lab_check": "We found no measured barrier or rate that is known to be this defect's, so these values are unchecked. Models of films' anneals and transistors' drift that were built on like calculations have missed their tests against measurements.", "cell": {"atoms": "In24 Ga36 Zn12 O102", "side_Å": 12.98, "film's_density_g/cm³": 5.81}, "site": "cell 2, site 93 (InGa2), an O that was chosen at random, apart from its cell's others", "charges": [{"charge": "+2", "start": {"vacant_O_site_in_the_perfect_film": {"its_metals_(and_how_many_O_each_has)": "Ga at 1.85 Å (5 O), Ga at 2.02 Å (5 O), In at 2.09 Å (6 O)", "Bader_charge_e": -1.29, "electron's_potential_energy_over_the_mean_at_O_eV": 0.72}}, "search": "12 relaxations at neighbouring places, 17 NEBs and 21 saddles, after pooling with another search in this cell", "hops": [{"hop": "the vacancy moves", "saddles_on_the_way": 4, "at_the_highest": "a rearrangement on the way", "film's_change": {"furthest_move": "In by 2.12 Å", "move_over_0.5_Å": "1 In, 12 O, 5 Zn and 2 Ga", "bonds_broken": "4 In–O, 2 Ga–O and 4 Zn–O", "bonds_made": "2 In–O, 5 Ga–O and 5 Zn–O"}, "saddle": {"its_unstable_mode_moves_most": "In", "moving_O's_metals": "Ga at 1.84 Å (4 O), Ga at 1.86 Å (4 O), Zn at 1.93 Å (4 O)", "atoms_within_3.5_Å_of_the_moving_O_xyz": "O 0.00 0.00 0.00; Ga 0.09 -0.93 -1.59; Ga -0.80 -0.08 1.68; Zn 1.53 1.15 0.28; O 0.34 2.00 1.91; O -1.83 -1.60 1.47; O 1.47 -0.04 -2.43; O 0.62 -0.76 2.74; Zn 1.99 -1.61 1.61; O 0.51 -2.72 -1.28; O 2.90 -0.93 0.01; O -2.21 1.23 1.72; O 1.52 2.37 -1.24; O -2.85 0.96 -0.92; O -1.33 -1.02 -2.77; O -0.85 1.69 -2.87", "imaginary_wavenumber_cm⁻¹": 41}, "end": {"metals_about_the_emptied_site": "Ga3"}, "end_over_the_start_eV": {"r²SCAN": 0.15, "HSE06": 0.17, "DD-PBE0": 0.16, "HISS": 0.21, "HSE06, relaxed": 0.16}, "barrier_eV": {"r²SCAN": 0.45, "HSE06": 0.4, "DD-PBE0": 0.37, "HISS": 0.32, "HSE06, relaxed": 0.38}, "barrier's_range_across_methods": {"eV": 0.13, "percent_of_their_mean": 34}, "repeats": [{"method": "Exact exchange with RPA correlation in our DFT code, on r²SCAN's orbitals, with a screening cutoff of 200 eV and at the same k-point and structures. The program warns of so coarse a mesh, but in one InGaZnO₄ cell a 2×2×2 one moved a level and two barriers by under 0.01 eV (about 1% of a barrier).", "barrier_eV": 0.43}], "zero-point_change_eV": 0.04, "other_saddles_that_slow_it": [{"over_r²SCAN's_highest_eV": {"r²SCAN": -0.02, "HSE06": 0.03, "DD-PBE0": 0.04, "HISS": 0.09}, "imaginary_wavenumber_cm⁻¹": 52, "zero-point_change_eV": 0.03, "prefactor_THz": {"100 °C": 3.8, "250 °C": 4.4, "400 °C": 4.8}}, {"over_r²SCAN's_highest_eV": {"r²SCAN": -0.1, "HSE06": -0.08, "DD-PBE0": -0.07, "HISS": -0.08}, "imaginary_wavenumber_cm⁻¹": 60, "zero-point_change_eV": 0.04, "prefactor_THz": {"100 °C": 1.4, "250 °C": 1.7, "400 °C": 1.9}}, {"over_r²SCAN's_highest_eV": {"r²SCAN": -0.15, "HSE06": -0.07, "DD-PBE0": -0.06, "HISS": 0.01}, "imaginary_wavenumber_cm⁻¹": 51, "zero-point_change_eV": 0.03, "prefactor_THz": {"100 °C": 3.5, "250 °C": 4.3, "400 °C": 4.6}}], "rates": {"100 °C": {"prefactor_THz": 2.2, "log10_of_the_rate_per_second": {"r²SCAN": 6.1, "HSE06": 6.5, "DD-PBE0": 6.8, "HISS": 7.0, "HSE06, relaxed": 6.7}, "range_in_decades": 0.9}, "250 °C": {"prefactor_THz": 2.8, "log10_of_the_rate_per_second": {"r²SCAN": 7.9, "HSE06": 8.2, "DD-PBE0": 8.4, "HISS": 8.5, "HSE06, relaxed": 8.3}, "range_in_decades": 0.7}, "400 °C": {"prefactor_THz": 3.1, "log10_of_the_rate_per_second": {"r²SCAN": 8.8, "HSE06": 9.1, "DD-PBE0": 9.2, "HISS": 9.4, "HSE06, relaxed": 9.2}, "range_in_decades": 0.5}}, "notes": ["Its rates count the other saddles given too, while the barrier and the prefactor beside them are those of r²SCAN's highest alone. A height over it is from single points at both saddles, as the search left them, with spin tested only at a narrow gap. Relaxed HSE06 takes HSE06's."]}, {"hop": "the vacancy moves", "saddles_on_the_way": 1, "film's_change": {"furthest_move": "O by 2.68 Å", "move_over_0.5_Å": "5 O and 1 Ga", "bonds_broken": "2 In–O and 4 Ga–O", "bonds_made": "1 In–O, 2 Ga–O and 2 Zn–O"}, "saddle": {"its_unstable_mode_moves_most": "O", "moving_O's_metals": "Ga at 1.80 Å (4 O), Ga at 1.92 Å (5 O)", "atoms_within_3.5_Å_of_the_moving_O_xyz": "O 0.00 0.00 0.00; Ga 1.29 0.67 -1.07; Ga -0.27 -1.09 1.55; Ga -1.14 -1.63 -1.32; O 1.17 -0.08 2.30; Ga 0.06 1.44 2.17; O -0.69 -2.52 0.30; O -0.01 -0.87 -2.62; O -1.43 0.33 2.38; O -0.91 2.61 1.04; O 0.55 1.83 -2.35; O 2.55 -0.67 -1.50; O -2.77 -0.88 -0.90", "imaginary_wavenumber_cm⁻¹": 133}, "end": {"metals_about_the_emptied_site": "Ga3"}, "end_over_the_start_eV": {"r²SCAN": -0.34, "HSE06": -0.42, "DD-PBE0": -0.46, "HISS": -0.58, "HSE06, relaxed": -0.43}, "barrier_eV": {"r²SCAN": 1.67, "HSE06": 1.72, "DD-PBE0": 1.73, "HISS": 1.75, "HSE06, relaxed": 1.7}, "barrier's_range_across_methods": {"eV": 0.08, "percent_of_their_mean": 4}, "zero-point_change_eV": -0.03, "rates": {"100 °C": {"prefactor_THz": 340.0, "log10_of_the_rate_per_second": {"r²SCAN": -8.1, "HSE06": -8.7, "DD-PBE0": -8.8, "HISS": -9.1, "HSE06, relaxed": -8.4}, "range_in_decades": 1.0}, "250 °C": {"prefactor_THz": 320.0, "log10_of_the_rate_per_second": {"r²SCAN": -1.6, "HSE06": -2.1, "DD-PBE0": -2.1, "HISS": -2.3, "HSE06, relaxed": -1.9}, "range_in_decades": 0.7}, "400 °C": {"prefactor_THz": 320.0, "log10_of_the_rate_per_second": {"r²SCAN": 2.0, "HSE06": 1.6, "DD-PBE0": 1.6, "HISS": 1.4, "HSE06, relaxed": 1.8}, "range_in_decades": 0.6}}}, {"hop": "the vacancy moves", "saddles_on_the_way": 1, "at_the_highest": "a rearrangement on the way", "film's_change": {"furthest_move": "O by 2.57 Å", "move_over_0.5_Å": "3 O, 1 Ga and 1 Zn", "bonds_broken": "2 Ga–O and 1 Zn–O", "bonds_made": "1 In–O and 2 Ga–O"}, "saddle": {"its_unstable_mode_moves_most": "Ga", "moving_O's_metals": "Zn at 1.93 Å (4 O), Ga at 2.16 Å (5 O), Ga at 2.23 Å (5 O), In at 2.29 Å (6 O)", "atoms_within_3.5_Å_of_the_moving_O_xyz": "O 0.00 0.00 0.00; Zn 1.37 1.14 -0.75; Ga -1.49 -0.70 1.39; Ga 1.05 -0.93 1.74; In -1.71 1.12 -1.02; O -0.41 0.39 2.45; O -0.30 -2.22 1.40; Zn -0.15 2.15 1.74; O 1.67 2.19 0.87; O 0.14 2.23 -1.96; O -1.44 -0.16 -2.64; O -2.97 0.35 0.93; O -1.53 2.72 0.38; O 1.27 -2.71 -1.14; O 2.32 0.03 2.61", "imaginary_wavenumber_cm⁻¹": 129}, "end": {"metals_about_the_emptied_site": "Ga2Zn"}, "end_over_the_start_eV": {"r²SCAN": 0.85, "HSE06": 0.87, "DD-PBE0": 0.88, "HISS": 0.96, "HSE06, relaxed": 0.86}, "barrier_eV": {"r²SCAN": 1.71, "HSE06": 1.77, "DD-PBE0": 1.79, "HISS": 1.88, "HSE06, relaxed": 1.76}, "barrier's_range_across_methods": {"eV": 0.17, "percent_of_their_mean": 10}, "zero-point_change_eV": -0.04, "rates": {"100 °C": {"prefactor_THz": 40.0, "log10_of_the_rate_per_second": {"r²SCAN": -9.5, "HSE06": -10.3, "DD-PBE0": -10.6, "HISS": -11.8, "HSE06, relaxed": -10.2}, "range_in_decades": 2.3}, "250 °C": {"prefactor_THz": 36.0, "log10_of_the_rate_per_second": {"r²SCAN": -2.9, "HSE06": -3.5, "DD-PBE0": -3.7, "HISS": -4.6, "HSE06, relaxed": -3.4}, "range_in_decades": 1.6}, "400 °C": {"prefactor_THz": 34.0, "log10_of_the_rate_per_second": {"r²SCAN": 0.7, "HSE06": 0.3, "DD-PBE0": 0.1, "HISS": -0.5, "HSE06, relaxed": 0.3}, "range_in_decades": 1.3}}}, {"hop": "the vacancy moves", "saddles_on_the_way": 1, "film's_change": {"furthest_move": "O by 1.98 Å", "move_over_0.5_Å": "2 O, 1 Zn and 1 Ga", "bonds_broken": "1 Ga–O and 1 Zn–O", "bonds_made": "1 Ga–O and 1 Zn–O"}, "saddle": {"its_unstable_mode_moves_most": "O", "moving_O's_metals": "Ga at 1.81 Å (4 O), Zn at 1.89 Å (4 O)", "atoms_within_3.5_Å_of_the_moving_O_xyz": "O 0.00 0.00 0.00; Ga -0.63 0.79 -1.50; Zn -1.40 -1.05 0.72; Ga 0.18 1.48 2.15; O 1.63 0.30 2.14; O -2.41 0.76 -1.14; O -0.38 -1.93 2.20; O 0.27 2.41 -1.72; O 3.02 -0.52 -0.32; Ga 2.15 -1.80 -1.35; Ga 2.67 -1.14 1.48; O -0.63 0.25 -3.34; O 2.10 -2.70 0.35", "imaginary_wavenumber_cm⁻¹": 167}, "end": {"metals_about_the_emptied_site": "Ga2Zn"}, "end_over_the_start_eV": {"r²SCAN": 1.49, "HSE06": 1.56, "DD-PBE0": 1.57, "HISS": 1.67, "HSE06, relaxed": 1.55}, "barrier_eV": {"r²SCAN": 1.9, "HSE06": 1.99, "DD-PBE0": 2.02, "HISS": 2.14, "HSE06, relaxed": 1.98}, "barrier's_range_across_methods": {"eV": 0.24, "percent_of_their_mean": 12}, "zero-point_change_eV": -0.02, "rates": {"100 °C": {"prefactor_THz": 33.0, "log10_of_the_rate_per_second": {"r²SCAN": -12.2, "HSE06": -13.4, "DD-PBE0": -13.8, "HISS": -15.4, "HSE06, relaxed": -13.3}, "range_in_decades": 3.2}, "250 °C": {"prefactor_THz": 32.0, "log10_of_the_rate_per_second": {"r²SCAN": -4.8, "HSE06": -5.7, "DD-PBE0": -6.0, "HISS": -7.1, "HSE06, relaxed": -5.6}, "range_in_decades": 2.3}, "400 °C": {"prefactor_THz": 31.0, "log10_of_the_rate_per_second": {"r²SCAN": -0.7, "HSE06": -1.4, "DD-PBE0": -1.6, "HISS": -2.5, "HSE06, relaxed": -1.4}, "range_in_decades": 1.8}}}]}, {"charge": "0", "start": {"vacant_O_site_in_the_perfect_film": {"its_metals_(and_how_many_O_each_has)": "Ga at 1.85 Å (5 O), Ga at 2.02 Å (5 O), In at 2.09 Å (6 O)", "Bader_charge_e": -1.29, "electron's_potential_energy_over_the_mean_at_O_eV": 0.72}, "trapped_electrons": {"of_the_highest_filled_level": "In with 4 O has 22% (and gains 0.67 e), Ga with 4 O has 14% (and gains 0.42 e)", "closest_of_those_metals": "In–Ga at 2.63 Å, against 3.36 in the perfect film"}}, "search": "13 relaxations at neighbouring places, 15 NEBs and 19 saddles", "ionising": "It can give electrons to the conduction band. In r²SCAN the lowest such way found has its top 0.15 eV over the start. That is only an upper bound, and has no rate, since the band lies well over its true edge at this k-point.", "hops": "None with a converged saddle and its electrons trapped all the way was found within about 3.5 eV, which doesn't show that there is none.", "notes": ["Its first way out only rearranged the O about it, while its electrons stayed on the same two metals. The search went on past such minima, and counted them as its own site."]}], "note_on_the_runs": "A run of rough relaxations has up to four, with the time of all and the steps of the longest.", "run_times": ["rough r²SCAN relaxations of a search, in our DFT code, 7 runs (173 atoms): 66 to 940 s each on 4 vCPUs (AMD EPYC, Intel Xeon).", "rough r²SCAN bands, with their saddles and descents, in our DFT code, 32 runs (173 atoms): 134 to 3,267 s each on 8 vCPUs (AMD EPYC, Intel Xeon).", "r²SCAN saddle search and single point, in our DFT code, 6 runs (173 atoms): 228 to 419 s each on 8 vCPUs (AMD EPYC, AMD EPYC 9755, Intel Xeon).", "a rough r²SCAN saddle and its descents, in our DFT code, 3 runs (173 atoms): 315 to 493 s each on 4 vCPUs (AMD EPYC, AMD EPYC 9755).", "single points in HSE06, DD-PBE0, HISS, with the search for lower states, in our DFT code, 5 runs (173 atoms): 39 to 42 s each on one H100.", "HSE06 saddle search and single point, in our DFT code, 2 runs (173 atoms): 30 to 31 s each on one H100.", "r²SCAN relaxation and single point, in our DFT code, 4 runs (173 atoms): 263 to 334 s each on 8 vCPUs (AMD EPYC 9755, Intel Xeon).", "HSE06 relaxation and single point, in our DFT code, 3 runs (173 atoms): 22 to 27 s each on one H100.", "the whole cell's rough r²SCAN force constants, by finite differences, in our DFT code, 2 runs (173 atoms): 13,411 to 20,257 s each on 4 vCPUs (AMD EPYC, Intel Xeon).", "the whole cell's rough r²SCAN force constants, by finite differences, in our DFT code, 6 runs (173 atoms): 180 to 285 s each on one H100.", "single points in HSE06, DD-PBE0, HISS, with the search for lower states, in our DFT code, 3 runs (173 atoms): 739 to 1,732 s each on 16 vCPUs (AMD EPYC, Intel Xeon).", "HSE06 saddle search and single point, in our DFT code, 2 runs (173 atoms): 941 to 1,911 s each on 16 vCPUs (AMD EPYC, Intel Xeon).", "HSE06 relaxation and single point, in our DFT code (173 atoms): 1,100 s on 16 vCPUs (Intel Xeon).", "single point with r²SCAN, then the RPA, in our DFT code, 2 runs (173 atoms): 96 to 98 s each on one H100.", "single points in r²SCAN, HSE06, DD-PBE0, HISS, with the search for lower states, in our DFT code, 4 runs (173 atoms): 48 to 78 s each on one H100."]}